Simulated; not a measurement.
{"material": "P6₃/mmc AuSn(10-10) on P3₁21 BaZnO₂(10-10)", "family": "metals on semiconductors and insulators", "design": {"substrate": "BaZnO2", "film": "AuSn", "fit": 1}, "method": "One abrupt interface between two stoichiometric slabs in vacuum, at 0 K, with the film strained to the substrate. Indices are on the axes of each space group's standard setting. Each crystal was relaxed beforehand in r²SCAN+rVV10 in VASP. The learned potential PET-MAD ranked its faces and endings, and with D3 chose the arrangement, and but for magnetic metals and some other magnets set the film's thinning and inner displacements and each slab's far face, which DFT holds as they are. r²SCAN+rVV10 in our DFT code (PAW, 480 eV, dipole correction) relaxed up to 6 Å on each side of the interface, and the same atoms of each slab alone, for up to three pairs of endings. The values are those of the pair with the highest work of separation less the cost of its two cuts, which is the potential's less what the bare slabs gain in DFT. Band edges are those of the unstrained bulk crystals in HSE06, plus any spin–orbit shift from r²SCAN in VASP, lined up by the atoms' potentials in each slab's middle, and followed to the interface along any field there.", "check_against_measurements": {"summary": "The barriers were compared with published measurements on 249 pairs, whatever face was measured and with a pair's two barriers related by its measured gap, and were 0.45 eV off for electrons and 0.53 for holes (root mean square), with the largest misses on wide gaps. Their differences between two substrates under one metal beat predicting none, though for electrons only narrowly without the gaps of over 5 eV, but those between two metals on one substrate didn't: they were 0.44 eV off against 0.38, though 70% of those measured at 0.2 eV or more had the right sign. The works were compared with those of 62 pairs, mostly from liquid drops on ceramics or glass and then raised by 28% (the median by which the solid metals' calculated surface energies exceed their liquids' measured surface tensions), and were 0.76 J/m² too high on average, most of all on nitrides, SiC and diamond, and their differences were worse than predicting none (1.04 against 0.54 J/m²). The dipole is unchecked. Where two metals' barriers were calculated to differ by 0.65 eV or more, the measured difference was typically a third of that, so a ranking of metals is the calculation's, and may not hold in real contacts. The 25 electron barriers that were calculated at 0.6 eV or less, with 1.5 eV or more for holes, were 0.5 eV too low on average. About a fifth of the library was added after this comparison: most of its magnets, ordered alloys and semimetals, every crystal of over 24 atoms, and those with Pr, Nd or a noble gas. Eleven electron barriers with those metals, seven of them Cr's, were then 0.77 eV off, or 0.43 without Cr on BN, which was 2.2 eV too low. Three more were stopped unfinished.", "properties": {"electron barrier": {"bar": "missed, with an error in a change of substrate of 0.63 eV, against a bar of 0.40 and 1.31 for predicting no change", "least_change_taken_as_resolved": "0.65 eV"}, "hole barrier": {"bar": "missed, with an error in a change of substrate of 0.80 eV, against a bar of 0.40 and 1.71 for predicting no change", "least_change_taken_as_resolved": "0.8 eV"}}, "failed": {"a barrier's change between two metals on one substrate": "an error of 0.44 eV, against a bar of 0.40 and 0.38 for predicting no change", "work of separation": "an error in a change of 1.04 J/m², against a bar of 0.45 and 0.54 for predicting no change"}}, "known_limit": "Against measurements of liquid metals on crystals with a gap, this method's works of separation did worse than predicting no change. They are those of ideal, clean faces, and can be many times the measured ones, above all on diamond, SiC and nitrides.", "warnings": ["Nothing tests how far the two crystals would react in time, or whether this interface could be grown. Other faces, endings or oxygen contents can give very different values."], "caution": "Some of these results are doubtful; see the notes after them.", "substrate": {"formula": "BaZnO2", "space_group": "P3_121", "lattice_lengths_A": [5.863, 5.863, 6.701], "face": "(10-10)", "cells_in_the_ending": 1, "outer_planes_before_relaxing": "O, BaZn at 0.6 Å, O at 1.3 Å, BaO at 2.3 Å", "on_the_relaxed_bare_face": "each element's outermost atom lies at a depth of 0.0 Å for O, 0.3 Å for Ba and 0.6 Å for Zn", "hse06_gap_eV": 3.98, "r2scan_rvv10_gap_without_spin_orbit_coupling_eV": 2.82, "spin_orbit_coupling_included": true, "bare_ionisation_energy_eV": 5.36, "bare_electron_affinity_eV": 1.38}, "film": {"formula": "AuSn", "space_group": "P6_3/mmc", "lattice_lengths_A": [4.334, 4.334, 5.586], "face": "(10-10)", "cells_in_the_ending": 1, "outer_planes_before_relaxing": "Sn, Au₂ at 1.3 Å, Sn at 2.5 Å", "on_the_relaxed_bare_face": "each element's outermost atom lies at a depth of 0.0 Å for Sn and 1.1 Å for Au", "note": "The lattice lengths are the unstrained crystal's, and the bare levels the strained film's.", "bare_work_function_eV": 4.33}, "fit": "3 cells of AuSn(10-10) on 2 of BaZnO₂(10-10), with [0001] along [1-210], in 78.6 Å² and 144 atoms; the film is strained by +5.0% and +3.1% in the plane and −4.9% along its normal", "values": {"electron_barrier_eV": 1.35, "hole_barrier_eV": 2.63, "work_of_separation_J_per_m2": 1.16, "shortest_distance_across_A": 2.02, "interface_dipole_eV": 1.6}, "standard_errors": {}, "definitions": {"electron_barrier_eV": "The substrate's conduction edge less the Fermi level.", "hole_barrier_eV": "The Fermi level less the substrate's valence edge.", "work_of_separation_J_per_m2": "The energy to part the interface into two relaxed slabs, with the film still strained.", "shortest_distance_across_A": "The shortest distance between an atom of the substrate and one of the film.", "interface_dipole_eV": "How far joining raises the film's levels against the substrate's, from where a common vacuum level puts them."}, "search": ["the learned potential PET-MAD, with D3's dispersion, relaxed 30 placings of 3 pairs of endings, and has a work of separation of 1.28 J/m² for this one", "BaZnO₂ ends, before relaxing and in one cell of its face, in O, BaZn at 0.6 Å, O at 1.3 Å, BaO at 2.3 Å", "AuSn ends, before relaxing and in one cell of its face, in Sn, Au₂ at 1.3 Å, Sn at 2.5 Å"], "other_endings": ["in the same DFT with BaZnO₂ ending in ZnO, ZnO at 0.8 Å, BaO at 1.3 Å, O at 2.3 Å, which ranks 0.16 J/m² behind: electron barrier 1.35 eV, hole barrier 2.63 eV, dipole +0.73 eV and work of separation 0.97 J/m², with a bare ionisation energy of 6.23 eV for BaZnO₂ and Sn–O nearest across (its joined cell's furthest atom, of Au, moved 1.44 Å; less sure, for a rearranged joined cell)", "in the same DFT with BaZnO₂ ending in BaO, O at 1.1 Å, BaZn at 1.8 Å, O at 2.4 Å, which ranks 0.26 J/m² behind: electron barrier 1.29 eV, hole barrier 2.69 eV, dipole +2.88 eV and work of separation 0.87 J/m², with a bare ionisation energy of 4.13 eV for BaZnO₂ and Sn–O nearest across (its joined cell's furthest atom, of Ba, moved 0.66 Å)"], "bonding": "shortest distance across 2.02 Å (Sn–O, the film's atom first); contacts within 1.17 times their covalent radii and 0.7 Å of both atoms' shortest: Sn–O 3.8 per nm² at 2.02–2.22 Å, Au–Zn 2.5 per nm² at 2.54–2.63 Å, Au–Ba 3.8 per nm² at 3.41–3.75 Å", "structure": {"cell_A": [[5.863, 0.0, 0.0], [0.0, 13.402, 0.0], [0.0, 0.0, 48.0]], "symbols": "O Ba Zn O O Zn Ba O O Ba Zn O O Ba Zn O O Zn Ba O O Ba Zn O O Ba Zn O O Zn Ba O O Ba Zn O O Ba Zn O O Zn Ba O O Ba Zn O O Ba Zn O O Zn Ba O O Ba Zn O O Ba Zn O O Zn Ba O O Ba Zn O O Ba Zn O O Zn Ba O O Ba Zn O O Ba Zn O O Zn Ba O O Ba Zn O Sn Au Au Sn Sn Au Au Sn Sn Au Au Sn Sn Au Au Sn Sn Au Au Sn Sn Au Au Sn Sn Au Au Sn Sn Au Au Sn Sn Au Au Sn Sn Au Au Sn Sn Au Au Sn Sn Au Au Sn", "substrate_atoms": 96, "positions_from_the_learned_potential_A": [[4.23, 4.74, 7.49], [0.86, 4.15, 7.45], [1.09, 1.0, 8.42], [5.41, 1.94, 8.15], [2.42, 2.29, 8.9], [4.06, 3.29, 8.72], [3.96, 13.27, 9.11], [1.3, 6.04, 9.23], [4.95, 4.14, 10.36], [0.84, 2.34, 11.05], [0.45, 5.52, 10.91], [5.13, 0.28, 11.61], [1.33, 4.75, 12.46], [3.94, 4.47, 12.7], [4.15, 1.12, 13.05], [2.42, 1.96, 13.09], [5.35, 2.51, 13.88], [1.22, 3.35, 13.92], [1.01, 0.0, 14.27], [4.26, 6.42, 14.51], [2.11, 4.19, 15.39], [3.84, 2.23, 16.02], [3.43, 5.58, 16.02], [2.11, 0.28, 16.66], [4.26, 4.75, 17.54], [1.01, 4.47, 17.78], [1.22, 1.12, 18.13], [5.35, 1.96, 18.17], [2.42, 2.51, 18.96], [4.15, 3.35, 19.0], [3.94, 0.0, 19.35], [1.33, 6.42, 19.59], [5.04, 4.19, 20.47], [0.9, 2.23, 21.1], [0.5, 5.58, 21.1], [5.04, 0.21, 21.78], [1.32, 4.72, 22.57], [3.94, 4.5, 22.85], [4.08, 1.08, 23.17], [2.41, 1.94, 23.15], [5.41, 2.47, 23.9], [1.27, 3.31, 24.07], [0.88, 13.4, 24.37], [4.32, 6.53, 24.71], [2.46, 4.21, 25.24], [3.96, 2.33, 26.04], [3.52, 5.56, 26.21], [1.95, 0.88, 26.47], [4.23, 11.44, 7.49], [0.86, 10.85, 7.45], [1.09, 7.71, 8.42], [5.41, 8.64, 8.15], [2.42, 8.99, 8.9], [4.06, 9.99, 8.72], [3.96, 6.57, 9.11], [1.3, 12.74, 9.23], [4.95, 10.84, 10.36], [0.84, 9.04, 11.05], [0.45, 12.23, 10.91], [5.13, 6.98, 11.61], [1.33, 11.45, 12.46], [3.94, 11.17, 12.7], [4.15, 7.82, 13.05], [2.42, 8.66, 13.09], [5.35, 9.21, 13.88], [1.22, 10.05, 13.92], [1.01, 6.7, 14.27], [4.26, 13.12, 14.51], [2.11, 10.89, 15.39], [3.84, 8.93, 16.02], [3.43, 12.29, 16.02], [2.11, 6.98, 16.66], [4.26, 11.45, 17.54], [1.01, 11.17, 17.78], [1.22, 7.82, 18.13], [5.35, 8.66, 18.17], [2.42, 9.21, 18.96], [4.15, 10.05, 19.0], [3.94, 6.7, 19.35], [1.33, 13.12, 19.59], [5.04, 10.89, 20.47], [0.9, 8.93, 21.1], [0.5, 12.29, 21.1], [5.04, 7.01, 21.76], [1.31, 11.41, 22.63], [3.92, 11.19, 22.82], [4.17, 7.85, 23.23], [2.46, 8.73, 23.43], [5.35, 9.28, 24.06], [1.2, 10.09, 24.15], [1.02, 6.6, 24.4], [4.04, 13.12, 24.69], [1.97, 10.99, 25.82], [3.8, 8.93, 26.11], [3.23, 12.62, 26.39], [2.18, 6.98, 26.64], [3.84, 4.06, 40.55], [2.36, 6.29, 39.55], [5.32, 6.29, 39.55], [0.91, 8.52, 38.6], [3.84, 6.28, 37.1], [2.37, 4.05, 36.09], [5.3, 4.05, 36.09], [0.9, 6.28, 34.97], [3.83, 4.05, 33.64], [2.37, 6.25, 32.59], [5.3, 6.23, 32.51], [0.9, 8.51, 31.63], [3.77, 6.37, 30.11], [2.37, 3.97, 29.02], [4.99, 4.66, 28.16], [1.14, 6.44, 28.28], [3.84, 8.53, 40.55], [2.36, 10.76, 39.55], [5.32, 10.76, 39.55], [0.91, 12.99, 38.6], [3.84, 10.75, 37.1], [2.37, 8.51, 36.09], [5.3, 8.51, 36.09], [0.9, 10.75, 34.97], [3.83, 8.51, 33.64], [2.44, 10.75, 32.5], [5.35, 10.78, 32.6], [0.94, 13.01, 31.48], [4.13, 10.84, 30.11], [2.46, 8.83, 29.35], [5.39, 8.53, 29.07], [1.01, 10.83, 27.8], [3.84, 12.99, 40.55], [2.36, 1.82, 39.55], [5.32, 1.82, 39.55], [0.91, 4.05, 38.6], [3.84, 1.81, 37.1], [2.37, 12.98, 36.09], [5.3, 12.98, 36.09], [0.9, 1.81, 34.97], [3.83, 12.98, 33.64], [2.41, 1.84, 32.56], [5.32, 1.82, 32.44], [0.92, 4.03, 31.39], [3.88, 1.79, 29.98], [2.4, 12.84, 29.21], [5.07, 12.87, 28.26], [1.02, 1.61, 28.15]], "relaxed_positions_A": [[4.23, 4.74, 7.49], [0.86, 4.15, 7.45], [1.09, 1.0, 8.42], [5.41, 1.94, 8.15], [2.42, 2.29, 8.9], [4.06, 3.29, 8.72], [3.96, 13.27, 9.11], [1.3, 6.04, 9.23], [4.95, 4.14, 10.36], [0.84, 2.34, 11.05], [0.45, 5.52, 10.91], [5.13, 0.28, 11.61], [1.33, 4.75, 12.46], [3.94, 4.47, 12.7], [4.15, 1.12, 13.05], [2.42, 1.96, 13.09], [5.35, 2.51, 13.88], [1.22, 3.35, 13.92], [1.01, 0.0, 14.27], [4.26, 6.42, 14.51], [2.11, 4.19, 15.39], [3.84, 2.23, 16.02], [3.43, 5.58, 16.02], [2.11, 0.28, 16.66], [4.26, 4.75, 17.54], [1.01, 4.47, 17.78], [1.22, 1.12, 18.13], [5.35, 1.96, 18.17], [2.42, 2.51, 18.96], [4.15, 3.35, 19.0], [3.94, 0.0, 19.35], [1.33, 6.42, 19.59], [5.04, 4.19, 20.47], [0.9, 2.23, 21.1], [0.5, 5.58, 21.1], [5.05, 0.23, 21.76], [1.32, 4.72, 22.57], [3.95, 4.49, 22.86], [4.1, 1.09, 23.18], [2.42, 1.93, 23.16], [5.41, 2.48, 23.92], [1.26, 3.31, 24.06], [0.91, 13.41, 24.37], [4.3, 6.53, 24.66], [2.47, 4.19, 25.23], [3.99, 2.33, 26.08], [3.48, 5.57, 26.15], [2.05, 0.8, 26.51], [4.23, 11.44, 7.49], [0.86, 10.85, 7.45], [1.09, 7.71, 8.42], [5.41, 8.64, 8.15], [2.42, 8.99, 8.9], [4.06, 9.99, 8.72], [3.96, 6.57, 9.11], [1.3, 12.74, 9.23], [4.95, 10.84, 10.36], [0.84, 9.04, 11.05], [0.45, 12.23, 10.91], [5.13, 6.98, 11.61], [1.33, 11.45, 12.46], [3.94, 11.17, 12.7], [4.15, 7.82, 13.05], [2.42, 8.66, 13.09], [5.35, 9.21, 13.88], [1.22, 10.05, 13.92], [1.01, 6.7, 14.27], [4.26, 13.12, 14.51], [2.11, 10.89, 15.39], [3.84, 8.93, 16.02], [3.43, 12.29, 16.02], [2.11, 6.98, 16.66], [4.26, 11.45, 17.54], [1.01, 11.17, 17.78], [1.22, 7.82, 18.13], [5.35, 8.66, 18.17], [2.42, 9.21, 18.96], [4.15, 10.05, 19.0], [3.94, 6.7, 19.35], [1.33, 13.12, 19.59], [5.04, 10.89, 20.47], [0.9, 8.93, 21.1], [0.5, 12.29, 21.1], [5.05, 7.02, 21.73], [1.32, 11.42, 22.64], [3.94, 11.19, 22.85], [4.17, 7.86, 23.2], [2.46, 8.74, 23.38], [5.37, 9.27, 24.06], [1.22, 10.1, 24.15], [1.01, 6.64, 24.36], [4.1, 13.11, 24.67], [2.04, 10.98, 25.79], [3.84, 8.9, 26.13], [3.29, 12.58, 26.36], [2.16, 6.97, 26.63], [3.82, 4.06, 40.63], [2.34, 6.29, 39.64], [5.3, 6.29, 39.63], [0.89, 8.52, 38.68], [3.82, 6.28, 37.19], [2.35, 4.05, 36.17], [5.28, 4.05, 36.17], [0.89, 6.28, 35.05], [3.82, 4.05, 33.72], [2.35, 6.24, 32.63], [5.29, 6.23, 32.57], [0.91, 8.52, 31.66], [3.76, 6.38, 30.19], [2.38, 3.94, 29.06], [4.88, 4.79, 28.12], [1.15, 6.4, 28.28], [3.82, 8.53, 40.63], [2.34, 10.76, 39.64], [5.3, 10.76, 39.63], [0.89, 12.99, 38.68], [3.82, 10.75, 37.19], [2.35, 8.52, 36.17], [5.28, 8.52, 36.17], [0.89, 10.75, 35.05], [3.82, 8.52, 33.72], [2.42, 10.77, 32.52], [5.32, 10.77, 32.71], [0.91, 13.01, 31.5], [4.11, 10.79, 30.17], [2.45, 8.78, 29.36], [5.42, 8.53, 29.12], [1.0, 10.78, 27.74], [3.82, 13.0, 40.63], [2.34, 1.82, 39.64], [5.3, 1.83, 39.63], [0.89, 4.06, 38.68], [3.82, 1.82, 37.19], [2.35, 12.98, 36.17], [5.28, 12.98, 36.17], [0.89, 1.81, 35.05], [3.82, 12.98, 33.72], [2.37, 1.84, 32.61], [5.28, 1.82, 32.5], [0.9, 4.02, 31.41], [3.76, 1.7, 30.09], [2.37, 12.71, 29.23], [5.05, 12.83, 28.3], [1.04, 1.51, 28.15]], "largest_force_eV_per_A": 0.036}, "notes_on_the_results": {"warnings": ["The joined cell has rearranged, moving an atom of Au in AuSn by 1.2 Å, and another search could end elsewhere."]}, "run_times": ["structure search with the learned potential PET-MAD and D3 (144 atoms): 250 s on 16 vCPUs (Intel Xeon).", "r²SCAN+rVV10 potentials and edges of a bulk crystal in our DFT code (12 atoms): 10 s on 16 vCPUs (Intel Xeon).", "HSE06 band edges of a bulk crystal in our DFT code (12 atoms): 13 s on 16 vCPUs (AMD EPYC).", "r²SCAN+rVV10 relaxation of a slab in our DFT code, 7 runs (48 to 144 atoms): 100 to 1,786 s each on 16 vCPUs (Intel Xeon).", "r²SCAN+rVV10 single point of a slab in our DFT code, 3 runs (144 atoms): 286 to 599 s each on 60 vCPUs (AMD EPYC, Intel Xeon).", "r²SCAN+rVV10 single point of a slab in our DFT code, 4 runs (48 to 96 atoms): 81 to 354 s each on 16 vCPUs (Intel Xeon)."]}